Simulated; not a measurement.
{"subject": "Diffusion of W in place of Si, with one Si vacancy, along the (011) twin boundary of NiSi (MnP type)", "series": ["Vacancies, alone or with a guest, diffusing along the (011) twin boundary of NiSi (MnP type), in which the moving element changes", "Diffusion of W in place of Si, with one Si vacancy, along grain boundaries of NiSi (MnP type), in which the boundary changes"], "method": "Plane-wave PAW r²SCAN, at a cutoff of 480 eV, with no spin–orbit coupling, zero-point energy, tunnelling or entropy. The periodic cell has 160 sites and one defect, 8.3 Å from its images. Its size is fixed, as are the atoms at its second boundary, 14.4 Å away. The perfect crystal's cell has 96 sites, and meshes that are about as dense. A learned potential proposed the defect's forms and the hops between them, some of several atoms at once, within about 4.5 Å of the boundary. An optimiser of ours then relaxed on r²SCAN's forces the forms that might be lowest, and the forms and saddles of the lowest routes, aiming at 0.03 eV/Å, on 6 k-points and with a Gaussian smearing of 0.25 eV. Those runs had no spin. It passed by those of the host's hops that the potential, corrected by the case's DFT results, put about 0.3 eV or more under their route's top. Hops in which atoms pass from site to site in a ring round the cell, or that take an antisite about half its width from the rest of the defect, were left out. Each relaxed hop was traced from end to end, in steps that move no atom by more than about 1 Å, so a short one may have no points but its ends and its top. No frequencies were calculated. Each energy is a single point on 31 k-points, with a search for lower electronic states, extrapolated from a smearing of 0.15 eV. There the program solves a few k-points and interpolates to the rest, and the search's trials take a coarser mesh. The other methods are such single points on r²SCAN's deciding structures, on 31 k-points, scaled to their own volume of NiSi: PBEsol (360 eV, lengths × 0.9978) and RPBE (360 eV, lengths × 1.0162). Lengths, charges and moments are r²SCAN's. A route is a chain of hops that carries W on without end, at least partly along the named direction, and its migration barrier is its highest point over that defect's lowest form. A guest and its vacancy or extra atom travel together, within about half the cell's width, so routes on which they part are left out. Of the host's atoms only Si was sent from site to site, so forms and routes with antisites weren't sought, though any that turned up count. They could raise or lower the barrier. Each migration barrier counts from the lowest state in its own cell, so where the boundary binds the mover it can have a higher one than the crystal and still carry more.", "known_errors": "In random cases without a gap, a second search, twice as hard and on another potential, changed the easiest direction's value by 0.03 eV on average (2% of the mean value), and by over 0.1 eV in 4 of 32, and the other direction's by 0.02 eV on average (1% of the mean value), and by over 0.1 eV in 3 of 32. In tests, mostly of metals' grain boundaries, a new search in a cell of about twice the area changed the easiest direction's value by 0.15 eV on average (8% of the mean value), and by over 0.1 eV in 7 of 12, and the other direction's by 0.13 eV on average (6% of the mean value), and by over 0.1 eV in 3 of 11. One ordered boundary or interface at 0 K isn't a real one, which is more disordered and has many routes. ", "lab_check": "Too few measurements could be compared to pass or fail our migration barriers in conducting compounds. The mean error of r²SCAN was 1.56 eV for 3 loosely measured activation energies of guests in films of TiN (205% of their size, with all of ours too high). Such measurements disagree widely, and a film may have open gaps between its grains.", "clean_boundary": {"method": "r²SCAN", "crystal": "MnP type", "disorientation_deg": 62.13, "energy_J_m2": 0.279, "excess_volume_A": 0.04, "work_of_separation_J_m2": 3.16, "roomiest_hole_radius_A": 1.95, "roomiest_hole_radius_in_the_bulk_A": 1.93, "repeat_in_coincidence_cells": 1, "found_by": "A search of 854 trials on interatomic potentials, ranked by the learned PET-MAD, varied the grains' slide, the boundary's number of atoms and its repeat, at the crystal's composition. r²SCAN relaxed the lowest candidates, and this is the lowest of those that ended soundly, or the simplest that ties with it."}, "doubts": ["Some of these results are doubtful; see the notes after them."], "in_the_perfect_crystal": [{"defect": "W in place of Si, with one Si vacancy", "searched": {"PET-MAD": {"starts": 53, "forms": 34, "paths": 287}, "r²SCAN": {"forms": 8, "paths": 5, "further_tops_looked_at": 5}}, "forms": [{"form": "A", "W": {"neighbours_A": {"Si": [2.44, 2.61, 2.65, 2.66, 2.88], "Ni": [2.47, 2.55, 2.59, 2.76, 2.86, 2.95, 3.01]}, "next_atom_beyond_those_A": 3.23, "Voronoi_volume_A3": 14.0, "from_the_nearest_Si_site_A": 0.88, "Bader_charge_e": 0.59}, "emptiest_Si_site_before_it_was_emptied": {"neighbours_A": {"Ni": [2.26, 2.31, 2.31, 2.36, 2.39, 2.39], "Si": [2.65, 2.65]}, "next_atom_beyond_those_A": 3.16, "Voronoi_volume_A3": 12.3}, "nearest_atom_to_that_site_now_A": 1.47, "W_to_that_A": 3.73, "host_atoms_well_off_their_sites": 1, "over_the_lowest_form_eV": {"r²SCAN": 0.0}}, {"form": "B", "W": {"neighbours_A": {"Ni": [2.32, 2.36, 2.41, 2.53, 2.58, 2.76], "Si": [2.58, 2.76]}, "next_atom_beyond_those_A": 3.1, "Voronoi_volume_A3": 14.6, "from_the_nearest_Si_site_A": 0.48, "Bader_charge_e": 0.82}, "emptiest_Si_site_before_it_was_emptied": {"neighbours_A": {"Ni": [2.26, 2.31, 2.31, 2.36, 2.39, 2.39], "Si": [2.65, 2.65]}, "next_atom_beyond_those_A": 3.16, "Voronoi_volume_A3": 12.3}, "nearest_atom_to_that_site_now_A": 2.22, "W_to_that_A": 2.23, "over_the_lowest_form_eV": {"r²SCAN": 0.28}}, {"form": "C", "W": {"neighbours_A": {"Ni": [2.42, 2.53, 2.73, 2.79, 2.81, 2.93, 2.98], "Si": [2.44, 2.6, 2.61, 2.83]}, "next_atom_beyond_those_A": 3.25, "Voronoi_volume_A3": 14.7, "from_the_nearest_Si_site_A": 0.78, "Bader_charge_e": 0.62}, "emptiest_Si_site_before_it_was_emptied": {"neighbours_A": {"Ni": [2.26, 2.31, 2.31, 2.36, 2.39, 2.39], "Si": [2.65, 2.65]}, "next_atom_beyond_those_A": 3.16, "Voronoi_volume_A3": 12.3}, "nearest_atom_to_that_site_now_A": 2.24, "W_to_that_A": 3.0, "host_atoms_well_off_their_sites": 1, "over_the_lowest_form_eV": {"r²SCAN": 0.58}}, {"form": "D", "W": {"neighbours_A": {"Ni": [2.43, 2.57, 2.74, 2.77, 2.78, 2.89, 2.99], "Si": [2.45, 2.51, 2.64, 2.9]}, "next_atom_beyond_those_A": 3.07, "Voronoi_volume_A3": 14.5, "from_the_nearest_Si_site_A": 0.77, "Bader_charge_e": 0.61}, "emptiest_Si_site_before_it_was_emptied": {"neighbours_A": {"Ni": [2.26, 2.31, 2.31, 2.36, 2.39, 2.39], "Si": [2.65, 2.65]}, "next_atom_beyond_those_A": 3.16, "Voronoi_volume_A3": 12.3}, "nearest_atom_to_that_site_now_A": 2.08, "W_to_that_A": 2.8, "host_atoms_well_off_their_sites": 2, "over_the_lowest_form_eV": {"r²SCAN": 1.01}}], "main_hops": [{"hop": 1, "between_forms": ["B", "B"], "atoms_that_move_A": [["W", 1.84]], "W_at_the_top": {"neighbours_A": {"Ni": [2.3, 2.3, 2.75, 2.77, 2.78, 2.81, 2.97, 2.99], "Si": [2.63, 2.64, 2.91, 2.92]}, "next_atom_beyond_those_A": 3.66, "Voronoi_volume_A3": 14.8, "Bader_charge_e": 0.75, "moment_muB": 0.64}, "top_over_its_two_ends_eV": {"r²SCAN": [0.2, 0.2]}, "top_over_the_lowest_form_eV": {"r²SCAN": 0.49}}, {"hop": 2, "between_forms": ["D", "C"], "atoms_that_move_A": [["Si", 1.8]], "Si_at_the_top": {"neighbours_A": {"Ni": [2.2, 2.22, 2.34], "W": [2.49], "Si": [2.63]}, "next_atom_beyond_those_A": 2.81, "Voronoi_volume_A3": 15.3, "Bader_charge_e": 0.41}, "top_over_its_two_ends_eV": {"r²SCAN": [0.22, 0.65]}, "top_over_the_lowest_form_eV": {"r²SCAN": 1.23}}, {"hop": 3, "between_forms": ["one that isn't listed", "one that isn't listed"], "atoms_that_move_A": [["Si", 2.41]], "Si_at_the_top": {"neighbours_A": {"Ni": [2.15, 2.16]}, "next_atom_beyond_those_A": 2.43, "Voronoi_volume_A3": 14.5, "Bader_charge_e": 0.5}, "top_over_the_lowest_form_eV": {"r²SCAN": 1.25}}], "lowest_route_in_any_direction": {"hops_in_a_repeat": 22, "repeat_A": 3.35, "highest_hop": 3, "migration_barrier_eV": {"r²SCAN": 1.25, "PBEsol": 1.37, "RPBE": 1.16}}}], "at_the_boundary": [{"defect": "W in place of Si, with one Si vacancy", "searched": {"PET-MAD": {"starts": 89, "forms": 194, "paths": 607}, "r²SCAN": {"forms": 20, "paths": 15, "further_tops_looked_at": 30}}, "forms": [{"form": "A", "W": {"height_A": 1.09, "neighbours_A": {"Si": [2.46, 2.62, 2.63, 2.64, 3.04, 3.09], "Ni": [2.54, 2.56, 2.61, 2.81, 2.88, 2.9, 2.94]}, "next_atom_beyond_those_A": 3.25, "Voronoi_volume_A3": 14.2, "from_the_nearest_Si_site_A": 1.01, "Bader_charge_e": 0.58}, "emptiest_Si_site_before_it_was_emptied": {"height_A": 1.96, "neighbours_A": {"Ni": [2.22, 2.24, 2.3, 2.34, 2.38, 2.52], "Si": [2.61, 2.69]}, "next_atom_beyond_those_A": 3.15, "Voronoi_volume_A3": 12.2}, "nearest_atom_to_that_site_now_A": 1.23, "W_to_that_A": 3.43, "host_atoms_well_off_their_sites": 1, "over_the_lowest_form_eV": {"r²SCAN": 0.0}}, {"form": "B", "W": {"height_A": 1.13, "neighbours_A": {"Ni": [2.34, 2.36, 2.42, 2.56, 2.62, 2.66], "Si": [2.53, 2.79, 2.99]}, "next_atom_beyond_those_A": 3.29, "Voronoi_volume_A3": 14.6, "from_the_nearest_Si_site_A": 0.55, "Bader_charge_e": 0.79}, "emptiest_Si_site_before_it_was_emptied": {"height_A": 1.96, "neighbours_A": {"Ni": [2.22, 2.24, 2.3, 2.34, 2.38, 2.52], "Si": [2.61, 2.69]}, "next_atom_beyond_those_A": 3.15, "Voronoi_volume_A3": 12.2}, "nearest_atom_to_that_site_now_A": 2.11, "W_to_that_A": 2.11, "over_the_lowest_form_eV": {"r²SCAN": 0.63}}, {"form": "C", "W": {"height_A": 2.22, "neighbours_A": {"Ni": [2.39, 2.4, 2.47, 2.67, 2.67], "Si": [2.47, 2.6, 2.71, 2.72, 2.87]}, "next_atom_beyond_those_A": 3.16, "Voronoi_volume_A3": 13.6, "from_the_nearest_Si_site_A": 0.87, "Bader_charge_e": 0.65}, "emptiest_Si_site_before_it_was_emptied": {"height_A": 3.84, "neighbours_A": {"Ni": [2.26, 2.29, 2.31, 2.36, 2.38, 2.38], "Si": [2.65, 2.69]}, "next_atom_beyond_those_A": 3.14, "Voronoi_volume_A3": 12.4}, "nearest_atom_to_that_site_now_A": 1.32, "W_to_that_A": 3.76, "host_atoms_well_off_their_sites": 1, "over_the_lowest_form_eV": {"r²SCAN": 0.66}}, {"form": "D", "W": {"height_A": 2.05, "neighbours_A": {"Ni": [2.36, 2.39, 2.47, 2.56, 2.75, 2.81], "Si": [2.6, 2.66, 2.75, 2.88, 2.97]}, "next_atom_beyond_those_A": 2.97, "Voronoi_volume_A3": 13.5, "from_the_nearest_Si_site_A": 0.71, "Bader_charge_e": 0.74}, "emptiest_Si_site_before_it_was_emptied": {"height_A": 3.84, "neighbours_A": {"Ni": [2.26, 2.29, 2.31, 2.36, 2.38, 2.38], "Si": [2.65, 2.69]}, "next_atom_beyond_those_A": 3.14, "Voronoi_volume_A3": 12.4}, "nearest_atom_to_that_site_now_A": 1.59, "W_to_that_A": 3.69, "over_the_lowest_form_eV": {"r²SCAN": 0.9}}, {"form": "E", "W": {"height_A": 0.89, "neighbours_A": {"Si": [2.47, 2.57, 2.67, 2.92, 2.97], "Ni": [2.59, 2.68, 2.75, 2.79, 3.06, 3.14]}, "next_atom_beyond_those_A": 3.15, "Voronoi_volume_A3": 16.3, "from_the_nearest_Si_site_A": 1.5, "Bader_charge_e": 0.59}, "emptiest_Si_site_before_it_was_emptied": {"height_A": 0.95, "neighbours_A": {"Ni": [2.31, 2.32, 2.33, 2.34, 2.36, 2.38], "Si": [2.59, 2.61]}, "next_atom_beyond_those_A": 3.15, "Voronoi_volume_A3": 12.4}, "nearest_atom_to_that_site_now_A": 1.52, "W_to_that_A": 1.52, "host_atoms_well_off_their_sites": 1, "over_the_lowest_form_eV": {"r²SCAN": 1.07}}], "main_hops": [{"hop": 1, "between_forms": ["E", "one that isn't listed"], "atoms_that_move_A": [["Si", 2.9]], "Si_at_the_top": {"height_A": 1.33, "neighbours_A": {"Ni": [2.12, 2.13]}, "next_atom_beyond_those_A": 2.41, "Voronoi_volume_A3": 13.7, "Bader_charge_e": 0.52}, "top_over_the_lowest_form_eV": {"r²SCAN": 1.66}}, {"hop": 2, "between_forms": ["E", "B"], "atoms_that_move_A": [["Ni", 1.73], ["W", 1.18]], "W_at_the_top": {"height_A": 1.05, "neighbours_A": {"Ni": [2.46, 2.49, 2.59, 2.87, 2.93, 2.96], "Si": [2.46, 2.83, 2.91]}, "next_atom_beyond_those_A": 3.08, "Voronoi_volume_A3": 16.0, "Bader_charge_e": 0.67}, "top_over_its_two_ends_eV": {"r²SCAN": [0.64, 1.08]}, "top_over_the_lowest_form_eV": {"r²SCAN": 1.71}}, {"hop": 3, "between_forms": ["one that isn't listed", "one that isn't listed"], "atoms_that_move_A": [["Si", 3.08], ["Ni", 1.62], ["Ni", 1.05], ["Ni", 0.9]], "Si_at_the_top": {"height_A": 1.31, "neighbours_A": {"Ni": [2.2, 2.22, 2.26, 2.53, 2.56], "Si": [2.3, 2.45], "W": [2.32]}, "next_atom_beyond_those_A": 3.14, "Voronoi_volume_A3": 11.4, "Bader_charge_e": 0.35}, "top_over_the_lowest_form_eV": {"r²SCAN": 1.75}}, {"hop": 4, "between_forms": ["D", "C"], "atoms_that_move_A": [["Si", 3.05]], "Si_at_the_top": {"height_A": 4.39, "neighbours_A": {"Ni": [2.15, 2.27, 2.32, 2.38, 2.39, 2.57, 2.77], "Si": [2.31, 2.46]}, "next_atom_beyond_those_A": 3.14, "Voronoi_volume_A3": 11.4, "Bader_charge_e": 0.42}, "top_over_its_two_ends_eV": {"r²SCAN": [0.86, 1.1]}, "top_over_the_lowest_form_eV": {"r²SCAN": 1.76}}], "lowest_route_along_[100]": {"highest_hop": 4, "migration_barrier_eV": {"r²SCAN": 1.76, "PBEsol": 1.87, "RPBE": 1.6}}, "lowest_route_along_[01-1]": {"highest_hop": 4, "migration_barrier_eV": {"r²SCAN": 1.76, "PBEsol": 1.87, "RPBE": 1.6}}}], "result": {"in the perfect crystal": {"migration_barrier_eV": {"r²SCAN": 1.25, "PBEsol": 1.37, "RPBE": 1.16}}, "along [100]": {"migration_barrier_eV": {"r²SCAN": 1.76, "PBEsol": 1.87, "RPBE": 1.6}}, "along [01-1]": {"migration_barrier_eV": {"r²SCAN": 1.76, "PBEsol": 1.87, "RPBE": 1.6}}, "segregation_energy_eV_negative_if_bound": {"r²SCAN": -0.65, "PBEsol": -0.74, "RPBE": -0.58}, "easiest_top_over_the_lowest_state_in_the_perfect_crystal_eV": {"r²SCAN": 1.11, "PBEsol": 1.13, "RPBE": 1.02}, "easiest_direction_less_the_perfect_crystal_eV": {"r²SCAN": 0.51, "PBEsol": 0.5, "RPBE": 0.44}, "agreement": "The methods agree on the sign. In r²SCAN, PBEsol and RPBE the migration barrier is higher along the boundary. They span 0.07 eV, or 14% of the largest.", "with_the_segregation_energy_counted": {"about": "That difference plus the segregation energy is the change in the activation energy of the flux that this defect carries, while it's dilute and in equilibrium with the perfect crystal. A strongly bound one soon fills its sites, and then gains less. Another defect may carry more.", "easiest_direction_less_the_perfect_crystal_eV": {"r²SCAN": -0.14, "PBEsol": -0.24, "RPBE": -0.15}, "agreement": "The methods agree on the sign. In r²SCAN, PBEsol and RPBE that flux has a lower activation energy along the boundary. They span 0.10 eV, or 42% of the largest."}, "log10_rates": {"about": "The common logarithm of (kT/h) exp(−E/kT), per second, with that migration barrier as E. The prefactor is assumed, and entropies and correlation are left out, so it may be off by a few powers of ten. It's for a defect that is already there.", "at_100_C": {"easiest direction": {"r²SCAN": -10.9, "PBEsol": -12.4, "RPBE": -8.7, "spread": 3.7}, "perfect crystal": {"r²SCAN": -4.0, "PBEsol": -5.6, "RPBE": -2.8, "spread": 2.8}}, "at_400_C": {"easiest direction": {"r²SCAN": -0.0, "PBEsol": -0.9, "RPBE": 1.2, "spread": 2.1}, "perfect crystal": {"r²SCAN": 3.8, "PBEsol": 2.9, "RPBE": 4.5, "spread": 1.6}}}}, "structures": {"of": "W in place of Si, with one Si vacancy, at the boundary, relaxed in r²SCAN", "cell_A": [[5.111, 6.4961, 0.0], [-5.111, 6.4961, 0.0], [0.0, 0.0, 28.746]], "boundary_at_z_A": 14.37, "symbols": "Ni Ni Ni Ni Ni Ni Ni Ni Si Si Si Si Si Si Si Si Si Si Si Si Si Si Si Si Ni Ni Ni Ni Ni Ni Ni Ni Ni Ni Ni Ni Ni Ni Ni Ni Ni Ni Ni Ni Ni Ni Ni Ni Ni Ni Ni Ni Ni Ni Ni Ni Ni Ni Ni Ni Ni Ni Ni Ni Ni Ni Ni Ni Ni Ni Ni Ni Ni Ni Ni Ni Ni Ni Ni Ni Ni Ni Ni Ni Ni Ni Ni Ni Ni Ni Ni Ni Ni Ni Ni Ni Si Si Si Si Si Si Si Si Si Si Si Si Si Si Si Si Si Si Si Si Si Si Si Si Si Si Si Si Si Si Si Si Si Si Si Si Si Si Si Si Si Si Si Si Si Si Si Si Si Si Si Si Si Si Si Si Si Si Si Si Si Si W", "lowest_form_A": [[1.28, 5.98, 0.0], [3.83, 2.73, 0.0], [3.83, 5.33, 0.0], [1.28, 2.09, 0.0], [1.28, 12.48, 0.0], [3.83, 9.23, 0.0], [3.83, 11.83, 0.0], [1.28, 8.58, 0.0], [4.71, 0.76, 0.95], [0.4, 4.01, 0.95], [2.26, 5.54, 1.96], [2.85, 2.29, 1.96], [4.82, 2.29, 26.79], [0.29, 5.54, 26.79], [2.96, 0.76, 27.8], [2.15, 4.01, 27.8], [4.71, 7.26, 0.95], [0.4, 10.51, 0.95], [2.26, 12.04, 1.96], [2.85, 8.79, 1.96], [4.82, 8.79, 26.79], [0.29, 12.04, 26.79], [2.96, 7.26, 27.8], [2.15, 10.51, 27.8], [1.23, 0.96, 2.7], [3.9, 4.21, 2.7], [3.8, 0.41, 3.08], [1.33, 3.66, 3.08], [3.9, 5.92, 5.61], [1.27, 2.67, 5.61], [3.83, 2.09, 5.94], [1.35, 5.34, 5.94], [1.28, 4.35, 8.47], [3.93, 1.09, 8.5], [1.37, 0.51, 8.81], [3.83, 3.77, 8.83], [1.31, 6.04, 11.33], [3.93, 2.78, 11.3], [3.81, 5.52, 11.66], [1.44, 2.14, 11.59], [3.86, 0.53, 14.42], [2.12, 3.38, 15.42], [1.23, 1.21, 14.22], [3.9, 4.48, 14.1], [3.75, 5.56, 16.94], [1.08, 2.21, 17.28], [1.22, 6.15, 17.38], [3.68, 2.88, 17.45], [1.2, 0.6, 19.91], [3.83, 3.86, 19.95], [1.27, 4.45, 20.28], [3.76, 1.19, 20.27], [3.84, 2.14, 22.79], [1.2, 5.39, 22.81], [3.77, 5.97, 23.14], [1.28, 2.72, 23.14], [3.86, 0.42, 25.67], [1.23, 3.67, 25.67], [1.33, 0.97, 26.05], [3.77, 4.22, 26.05], [1.23, 7.46, 2.7], [3.9, 10.7, 2.7], [3.81, 6.91, 3.08], [1.32, 10.16, 3.08], [3.9, 12.42, 5.61], [1.26, 9.17, 5.61], [3.82, 8.59, 5.95], [1.34, 11.84, 5.96], [1.3, 10.86, 8.51], [3.91, 7.61, 8.46], [1.35, 7.01, 8.8], [3.85, 10.26, 8.8], [1.3, 12.52, 11.29], [4.0, 9.32, 11.36], [3.94, 11.93, 11.87], [1.41, 8.76, 11.74], [3.84, 7.09, 14.4], [1.26, 10.31, 14.39], [1.29, 7.78, 14.45], [3.71, 10.99, 14.52], [3.87, 12.15, 16.96], [1.16, 8.86, 16.98], [1.27, 12.6, 17.44], [3.75, 9.37, 17.41], [1.2, 7.1, 19.94], [3.83, 10.35, 19.91], [1.27, 10.94, 20.23], [3.73, 7.66, 20.26], [3.84, 8.64, 22.8], [1.21, 11.89, 22.78], [3.76, 12.47, 23.13], [1.29, 9.22, 23.14], [3.86, 6.92, 25.67], [1.23, 10.17, 25.67], [1.33, 7.46, 26.05], [3.77, 10.71, 26.05], [0.36, 5.59, 3.86], [4.78, 2.34, 3.86], [2.95, 3.98, 4.81], [2.21, 0.73, 4.81], [4.79, 4.03, 6.75], [0.4, 0.79, 6.73], [2.95, 5.65, 7.7], [2.25, 2.4, 7.7], [4.77, 5.73, 9.59], [0.41, 2.46, 9.58], [2.18, 4.09, 10.61], [3.02, 0.77, 10.58], [4.9, 0.92, 12.48], [2.18, 5.9, 13.43], [2.95, 2.49, 13.38], [0.5, 5.62, 15.25], [4.58, 2.65, 15.34], [2.7, 1.08, 16.29], [4.73, 0.99, 18.17], [0.35, 4.21, 18.12], [2.14, 2.58, 19.2], [2.82, 5.74, 19.04], [0.3, 2.48, 21.05], [4.7, 5.74, 21.04], [2.16, 0.85, 22.0], [2.88, 4.09, 22.02], [0.35, 0.77, 23.94], [4.72, 4.02, 23.94], [2.89, 2.35, 24.88], [2.19, 5.6, 24.89], [0.36, 12.08, 3.86], [4.78, 8.84, 3.86], [2.94, 10.47, 4.81], [2.21, 7.22, 4.81], [4.79, 10.53, 6.72], [0.39, 7.28, 6.73], [2.98, 12.15, 7.71], [2.22, 8.91, 7.7], [4.82, 12.16, 9.69], [0.43, 8.97, 9.63], [2.34, 10.62, 10.59], [2.94, 7.4, 10.56], [0.35, 10.68, 12.36], [4.85, 7.45, 12.4], [2.16, 12.26, 13.43], [3.06, 9.11, 13.45], [0.35, 12.28, 15.3], [4.88, 9.12, 15.36], [2.79, 7.5, 16.31], [2.22, 10.79, 16.36], [4.63, 7.35, 18.18], [0.23, 10.7, 18.14], [2.14, 9.04, 19.1], [2.91, 12.3, 19.09], [0.34, 8.99, 21.04], [4.7, 12.23, 21.04], [2.16, 7.33, 22.02], [2.88, 10.58, 21.99], [0.34, 7.27, 23.94], [4.72, 10.52, 23.94], [2.89, 8.85, 24.89], [2.19, 12.1, 24.88], [0.73, 3.92, 13.28]], "top_of_the_easiest_route_A": [[1.28, 5.98, 0.0], [3.83, 2.73, 0.0], [3.83, 5.33, 0.0], [1.28, 2.09, 0.0], [1.28, 12.48, 0.0], [3.83, 9.23, 0.0], [3.83, 11.83, 0.0], [1.28, 8.58, 0.0], [4.71, 0.76, 0.95], [0.4, 4.01, 0.95], [2.26, 5.54, 1.96], [2.85, 2.29, 1.96], [4.82, 2.29, 26.79], [0.29, 5.54, 26.79], [2.96, 0.76, 27.8], [2.15, 4.01, 27.8], [4.71, 7.26, 0.95], [0.4, 10.51, 0.95], [2.26, 12.04, 1.96], [2.85, 8.79, 1.96], [4.82, 8.79, 26.79], [0.29, 12.04, 26.79], [2.96, 7.26, 27.8], [2.15, 10.51, 27.8], [1.21, 0.97, 2.69], [3.89, 4.21, 2.68], [3.79, 0.42, 3.06], [1.31, 3.66, 3.08], [3.88, 5.94, 5.6], [1.27, 2.69, 5.68], [3.79, 2.11, 5.93], [1.34, 5.38, 5.93], [1.26, 4.28, 8.35], [3.87, 1.02, 8.71], [1.29, 0.46, 8.89], [3.82, 3.72, 8.81], [1.28, 5.95, 11.37], [4.01, 2.81, 11.24], [3.74, 5.7, 11.79], [1.92, 1.68, 11.15], [3.8, 0.5, 14.32], [1.31, 3.75, 14.49], [1.26, 1.15, 14.48], [3.82, 4.38, 14.38], [3.91, 5.51, 17.09], [1.21, 2.27, 17.03], [1.33, 6.08, 17.46], [3.82, 2.81, 17.43], [1.25, 0.55, 19.95], [3.88, 3.79, 19.96], [1.32, 4.38, 20.29], [3.8, 1.13, 20.28], [3.87, 2.11, 22.8], [1.24, 5.36, 22.81], [3.8, 5.94, 23.16], [1.32, 2.69, 23.15], [3.87, 0.42, 25.67], [1.24, 3.66, 25.67], [1.34, 0.96, 26.06], [3.78, 4.21, 26.06], [1.22, 7.46, 2.69], [3.89, 10.7, 2.69], [3.79, 6.92, 3.07], [1.31, 10.16, 3.07], [3.87, 12.46, 5.54], [1.22, 9.17, 5.6], [3.79, 8.61, 5.98], [1.3, 11.85, 5.9], [1.23, 10.85, 8.48], [3.85, 7.61, 8.52], [1.31, 6.95, 8.76], [3.8, 10.28, 8.59], [1.09, 12.33, 11.34], [3.44, 9.58, 10.9], [3.89, 11.93, 11.91], [1.29, 8.81, 11.88], [3.81, 7.02, 14.24], [1.3, 10.2, 14.35], [1.31, 7.65, 14.36], [3.83, 10.92, 14.47], [3.9, 12.02, 17.04], [1.24, 8.76, 17.01], [1.32, 12.56, 17.41], [3.79, 9.3, 17.42], [1.24, 7.04, 19.96], [3.87, 10.29, 19.95], [1.32, 10.87, 20.28], [3.8, 7.64, 20.28], [3.88, 8.6, 22.81], [1.24, 11.85, 22.81], [3.8, 12.44, 23.15], [1.32, 9.19, 23.15], [3.87, 6.91, 25.67], [1.24, 10.16, 25.67], [1.34, 7.46, 26.06], [3.78, 10.71, 26.05], [0.36, 5.6, 3.84], [4.76, 2.34, 3.84], [2.92, 4.0, 4.8], [2.17, 0.76, 4.79], [4.76, 4.04, 6.72], [0.35, 0.78, 6.78], [2.95, 5.64, 7.69], [2.24, 2.3, 7.78], [4.62, 5.72, 9.65], [0.3, 2.5, 9.7], [2.23, 4.03, 10.51], [2.69, -1.14, 9.99], [4.8, 0.93, 12.37], [2.06, 5.65, 13.45], [2.86, 2.47, 13.3], [0.41, 5.75, 15.33], [4.7, 2.44, 15.27], [2.86, 0.95, 16.32], [2.28, 4.2, 16.4], [4.78, 0.89, 18.2], [0.34, 4.14, 18.21], [2.19, 2.5, 19.14], [2.94, 5.75, 19.18], [0.37, 2.43, 21.06], [4.75, 5.69, 21.07], [2.2, 0.81, 22.03], [2.92, 4.06, 22.04], [0.37, 0.74, 23.95], [4.74, 3.99, 23.95], [2.9, 2.34, 24.89], [2.21, 5.59, 24.9], [0.34, 12.1, 3.83], [4.78, 8.84, 3.89], [2.91, 10.47, 4.79], [2.2, 7.25, 4.81], [4.75, 10.59, 6.62], [0.28, 7.29, 6.77], [2.88, 12.23, 7.56], [2.15, 8.89, 7.7], [4.97, 12.02, 9.7], [0.51, 8.95, 9.68], [2.74, 7.47, 10.58], [0.13, 10.66, 12.52], [5.13, 7.48, 12.43], [2.12, 12.2, 13.4], [3.13, 9.13, 13.19], [0.35, 12.2, 15.3], [4.68, 8.96, 15.28], [2.85, 7.41, 16.25], [2.26, 10.69, 16.31], [4.77, 7.39, 18.2], [0.37, 10.63, 18.2], [2.19, 8.98, 19.13], [2.92, 12.24, 19.14], [0.37, 8.93, 21.06], [4.74, 12.18, 21.06], [2.2, 7.3, 22.04], [2.92, 10.55, 22.04], [0.37, 7.24, 23.95], [4.74, 10.49, 23.95], [2.9, 8.84, 24.9], [2.21, 12.09, 24.9], [0.42, 3.44, 12.26]]}, "notes_on_the_results": {"doubts": ["For W in place of Si, with one Si vacancy, at the boundary: its route along [100] passes a form with an atom on another element's site, and such routes weren't sought systematically.", "For W in place of Si, with one Si vacancy, at the boundary: its route along [01-1] passes a form with an atom on another element's site, and such routes weren't sought systematically."]}, "run_times": ["search for forms and paths on the learned potential PET-MAD (159 atoms): 5,636 s on 16 vCPUs (AMD EPYC).", "r²SCAN relaxations of forms, paths and saddles in the DFT code, 16 runs (159 atoms): 14 to 255 s each on one H100.", "force constants on the learned potential PET-MAD, from which DFT's optimiser starts, 11 runs (159 atoms): 45 to 316 s each on 8 vCPUs (AMD EPYC, Intel Xeon).", "search for forms and paths on the learned potential PET-MAD, 13 runs (95 to 159 atoms): 5 to 1,344 s each on 8 vCPUs (AMD EPYC, Intel Xeon).", "r²SCAN single point, with a search for lower electronic states, in the DFT code, 9 runs (159 atoms): 46 to 90 s each on one H100.", "PBEsol stresses of the perfect crystal, for its lattice, in the DFT code (8 atoms): 54 s on 16 vCPUs (AMD EPYC).", "PBEsol single point, with a search for lower electronic states, in the DFT code, 3 runs (159 atoms): 22 to 26 s each on one H100.", "RPBE stresses of the perfect crystal, for its lattice, in the DFT code (8 atoms): 49 s on 16 vCPUs (AMD EPYC).", "RPBE single point, with a search for lower electronic states, in the DFT code, 4 runs (159 to 160 atoms): 20 to 30 s each on one H100.", "r²SCAN single point, with a search for lower electronic states, in the DFT code (160 atoms): 42 s on one H200.", "PBEsol single point, with a search for lower electronic states, in the DFT code (160 atoms): 29 s on one H200.", "r²SCAN relaxations of forms, paths and saddles in the DFT code, 14 runs (95 atoms): 152 to 1,140 s each on 8 vCPUs (AMD EPYC 9755, AMD EPYC 9845).", "r²SCAN single point, with a search for lower electronic states, in the DFT code, 8 runs (95 to 96 atoms): 413 to 1,007 s each on 8 vCPUs (AMD EPYC, AMD EPYC 9755).", "PBEsol single point, with a search for lower electronic states, in the DFT code, 4 runs (95 to 96 atoms): 172 to 285 s each on 8 vCPUs (AMD EPYC, AMD EPYC 9755).", "RPBE single point, with a search for lower electronic states, in the DFT code, 4 runs (95 to 96 atoms): 156 to 280 s each on 8 vCPUs (AMD EPYC, AMD EPYC 9755)."]}